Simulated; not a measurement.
{"formula": "Sc2GeN", "space_group": "R-3m", "property": "pair of antisites", "of": {"defect": "Ge and Sc on each other's sites", "charge": 0}, "method": {"name": "r²SCAN supercell, relaxed in a fixed cell", "program": "dft", "known_error": "It wasn't checked against measurement; in our tests larger cells changed it by up to 0.52 eV, and may change it by more where the two atoms aren't neighbours or leave their sites."}, "values": {"energy_to_exchange_two_nearby_atoms_eV": null}, "structure": {"cell": {"a": 3.245, "c": 20.168}, "sites": [["Sc", "6c", 0, 0, 0.2271], ["Ge", "3a", 0, 0, 0], ["N", "3b", 0, 0, 0.5]], "relaxed_in": "r²SCAN", "starting_structure": "a guess, made by putting other elements into a known structure and scaling its cell"}, "ground_state": {"method": "r²SCAN", "program": "dft", "energy_above_hull_meV_per_atom": 115, "magnetic_order": "none"}, "notes_on_the_results": {"notes": ["Its energy isn't settled. One Ge lies 5.4 Å away, about as far as the supercell reaches, yet its bond to one Ge, which is 5.4 Å from the defect, goes from 3.24 to 2.79 Å. So the distortion may be that of the defect and its copies together, and a lone one's may differ. In a supercell of 48 atoms that repeats every 9.5 Å, the calculation gave 5.10 eV for the exchange of Ge–Sc (2.85 Å). The cell's net moment changed by 1.88 μB. A lone swap's energy in this crystal may be very different, so nothing here counts as a value. A learned potential (PET-OMat) gave DFT its first guess."]}, "run_times": {"this_property": ["The learned potential PET-OMat, relaxations of a supercell with an antisite pair (48 atoms, 1 defect position): 25 s on 16 vCPUs (Intel Xeon).", "r²SCAN relaxation in a fixed cell, 3 runs (48 atoms, 24 k-points): from 62 s (5 steps) to 2.1 min (spin-polarised, 6 steps) on 16 vCPUs (AMD EPYC), summing to 4.5 min.", "r²SCAN single point, 2 runs (48 atoms, spin-polarised): 65 s (24 k-points) and 7.5 min (180 k-points) on 16 vCPUs (AMD EPYC).", "r²SCAN single point, 2 runs (4 atoms): 6 s (288 k-points) and 17 s (2,160 k-points) on 4 vCPUs (AMD EPYC).", "Together these used 3.6 vCPU-hours.", "Its runs, timed or not, include those on the perfect crystal."]}}